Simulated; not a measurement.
{"series": "Ti clusters on Si(100)-(2×1), with one H on each dimer atom", "what_changes": "the number of atoms", "about": "These values are gathered from the members' own records, and the series may have further members that aren't given here. A pair of members is compared in the methods that have both. The methods disagree on it if two put it in opposite orders, each by more than any stated margin, and it's otherwise too close to tell if one is within that margin. Signs are counted likewise. A percentage is null where the mean size is within the margin. Agreement between methods doesn't show that they're right.", "quantities": [{"quantity": "energy per atom over the bulk metal, in eV", "methods_and_checks": ["Slab DFT in our DFT code, on the lowest flat and heaped clusters that a search with learned potentials and DFT found. Each semilocal method relaxed those, and any hybrid's or VASP's values are single points. A positive binding is a gain. One that breaks or much stretches a bond of the slab counts as reacted, and is used only where no other was found, or where most clusters react. A cluster is heaped if an atom sits on top of others, or stands over 1.2 Å above one and clearly further from the slab, so an upright one counts. Any other is called flat, and can be tilted, puckered or even three-dimensional. Either may be a saddle. This method missed our own marks against measurements. In r²SCAN+rVV10, dimers' binding on metals had a median error of 47% (0.09 eV; always guessing the measured median gives 34%), too strong in 6 of 14, with the right sign in 10 of 11 changes over 0.1 eV. Lone atoms' binding, nearly all on metals, had a median error of 26% (0.53 eV; always guessing the measured median gives 15%), too strong in 21 of 26, with the right sign in 48 of 62 changes over 0.1 eV. Whether the flat cluster of six is the lower gave the observed wetting in 50 of 59 pairs, and wrongly said 'wets' in 9 and 'does not wet' in 0, while guessing that metals alone are wetted gets 50. No nitride, silica or passivated face was among these. The search can miss a form's lowest cluster, and the slab, its mesh or a sheet's cell can be too small. A search of twice the effort from another seed, on 25 random pairs whose surface mostly stays intact, ended over 0.1 eV lower for 8 of 129 structures and as much higher for 1 (by at most 1.2 eV, or 11% of that one's binding against free atoms). It found 6 forms that the first hadn't, and missed 3. With a denser mesh (and a metal one layer thicker) or a wider sheet, the binding per atom of 12 clusters of four against free atoms moved by at most 0.09 eV (2%). Heaped less flat moved by at most 0.11 eV (10% of its mean size), but for one case whose new search missed the lowest heap, by 2.0 eV."], "members": [{"member": "2 atoms", "note": "The surface reacts, and a lower structure may well have been missed.", "r²SCAN+rVV10": 1.26, "PBEsol": 1.14, "rev-vdW-DF2": 1.31}, {"member": "3 atoms", "note": "The surface reacts, and a lower structure may well have been missed.", "r²SCAN+rVV10": 0.66, "PBEsol": 0.45, "rev-vdW-DF2": 0.67}], "agreement": {"margin": 0.04, "all methods": {"on_each_member's_sign": {"agree": 2, "disagree": 0}, "on_each_pair's_order": {"agree": 1, "disagree": 0}}, "PBEsol against r²SCAN+rVV10": {"on_each_member's_sign": {"agree": 2, "disagree": 0}, "on_each_pair's_order": {"agree": 1, "disagree": 0}, "mean_difference": -0.165, "mean_absolute_difference_as_percent_of_the_mean_size": 17.2, "mean_absolute_difference_in_changes_between_members_as_percent_of_their_mean_size": 15.0}, "rev-vdW-DF2 against r²SCAN+rVV10": {"on_each_member's_sign": {"agree": 2, "disagree": 0}, "on_each_pair's_order": {"agree": 1, "disagree": 0}, "mean_difference": 0.03, "mean_absolute_difference_as_percent_of_the_mean_size": 3.1, "mean_absolute_difference_in_changes_between_members_as_percent_of_their_mean_size": 6.7}}}]}